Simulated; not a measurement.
{"series": "Adsorption of the hydrides of C, N, O and F on α-cristobalite SiO₂(101) with 4.9 NH₂ per nm², beyond DFT", "what_changes": "the element", "about": "These values are gathered from the members' own records, and the series may have further members that aren't given here. A pair of members is compared in the methods that have both. The methods disagree on it if two put it in opposite orders, each by more than any stated margin, and it's otherwise too close to tell if one is within that margin. Signs are counted likewise. A percentage is null where the mean size is within the margin. Agreement between methods doesn't show that they're right.", "quantities": [{"quantity": "adsorption energy, in eV", "methods_and_checks": ["Plane-wave PAW DFT, with one adsorbate in a periodic slab's cell. A learned potential proposed the poses, r²SCAN+rVV10 relaxed the best, and the other functionals took its lowest structure, which they relaxed again on metals and left as it was elsewhere, so another form may be lower in them. Each value is for the lowest structure found in which the adsorbate stays whole, counted from the clean slab and the free adsorbate, and is negative for binding. A member that reacted in every start, or in effect in its lowest structure, is missing. Reactions weren't searched for and no barrier was calculated, so a member with no remark on a lower product may be only metastable too. Members can also differ in their cell, as each one's coverage shows, and unlike surfaces in their slab's thickness and in how fully they're ended. The methods beyond DFT are single points on r²SCAN+rVV10's structures. The RPA takes the whole slab and PBEsol's orbitals, and rSE adds renormalised single excitations. A CCSD(T)-corrected value is RPA+rSE's on the slab, or failing that r²SCAN+rVV10's, plus CCSD(T)'s difference from it on a capped cluster."], "members": [{"member": "NH3", "note": "0.6 per nm²; hydrogen-bonded; counted from a metastable form of the clean slab; in r²SCAN+rVV10 its class is unchecked against measurements; in CCSD(T) its class is unchecked against measurements", "CCSD(T)-corrected": -0.36, "RPA+rSE": -0.4, "RPA": -0.31, "r²SCAN+rVV10": -0.42, "rev-vdW-DF2": -0.38, "RPBE-D3": -0.41, "HSE06-D3": -0.41, "ωB97M-V": -0.41}, {"member": "H2O", "note": "0.6 per nm²; hydrogen-bonded; counted from a metastable form of the clean slab; in r²SCAN+rVV10 its class is unchecked against measurements; in CCSD(T) its class is unchecked against measurements", "CCSD(T)-corrected": -0.49, "RPA+rSE": -0.53, "RPA": -0.44, "r²SCAN+rVV10": -0.57, "rev-vdW-DF2": -0.5, "RPBE-D3": -0.51, "HSE06-D3": -0.53, "ωB97M-V": -0.53}, {"member": "HF", "note": "0.6 per nm²; hydrogen-bonded; counted from a metastable form of the clean slab; in r²SCAN+rVV10 its class is unchecked against measurements; in CCSD(T) its class is unchecked against measurements", "CCSD(T)-corrected": -0.59, "RPA+rSE": -0.66, "RPA": -0.54, "r²SCAN+rVV10": -0.74, "rev-vdW-DF2": -0.66, "RPBE-D3": -0.6, "HSE06-D3": -0.67, "ωB97M-V": -0.61}], "agreement": {"margin": 0.05, "all methods": {"on_each_member's_sign": {"agree": 3, "disagree": 0}, "on_each_pair's_order": {"agree": 3, "disagree": 0}}, "RPA+rSE against CCSD(T)-corrected": {"on_each_member's_sign": {"agree": 3, "disagree": 0}, "on_each_pair's_order": {"agree": 3, "disagree": 0}, "mean_difference": -0.05, "mean_absolute_difference_as_percent_of_the_mean_size": 10.4, "mean_absolute_difference_in_changes_between_members_as_percent_of_their_mean_size": 13.0}, "RPA against CCSD(T)-corrected": {"on_each_member's_sign": {"agree": 3, "disagree": 0}, "on_each_pair's_order": {"agree": 3, "disagree": 0}, "mean_difference": 0.05, "mean_absolute_difference_as_percent_of_the_mean_size": 10.4, "mean_absolute_difference_in_changes_between_members_as_percent_of_their_mean_size": 0.0}, "r²SCAN+rVV10 against CCSD(T)-corrected": {"on_each_member's_sign": {"agree": 3, "disagree": 0}, "on_each_pair's_order": {"agree": 3, "disagree": 0}, "mean_difference": -0.0967, "mean_absolute_difference_as_percent_of_the_mean_size": 20.1, "mean_absolute_difference_in_changes_between_members_as_percent_of_their_mean_size": 39.1}, "rev-vdW-DF2 against CCSD(T)-corrected": {"on_each_member's_sign": {"agree": 3, "disagree": 0}, "on_each_pair's_order": {"agree": 3, "disagree": 0}, "mean_difference": -0.0333, "mean_absolute_difference_as_percent_of_the_mean_size": 6.9, "mean_absolute_difference_in_changes_between_members_as_percent_of_their_mean_size": 26.1}, "RPBE-D3 against CCSD(T)-corrected": {"on_each_member's_sign": {"agree": 3, "disagree": 0}, "on_each_pair's_order": {"agree": 3, "disagree": 0}, "mean_difference": -0.0267, "mean_absolute_difference_as_percent_of_the_mean_size": 5.6, "mean_absolute_difference_in_changes_between_members_as_percent_of_their_mean_size": 17.4}, "HSE06-D3 against CCSD(T)-corrected": {"on_each_member's_sign": {"agree": 3, "disagree": 0}, "on_each_pair's_order": {"agree": 3, "disagree": 0}, "mean_difference": -0.0567, "mean_absolute_difference_as_percent_of_the_mean_size": 11.8, "mean_absolute_difference_in_changes_between_members_as_percent_of_their_mean_size": 17.4}, "ωB97M-V against CCSD(T)-corrected": {"on_each_member's_sign": {"agree": 3, "disagree": 0}, "on_each_pair's_order": {"agree": 3, "disagree": 0}, "mean_difference": -0.0367, "mean_absolute_difference_as_percent_of_the_mean_size": 7.6, "mean_absolute_difference_in_changes_between_members_as_percent_of_their_mean_size": 13.0}}}]}